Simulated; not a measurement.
{"formula": "Cs6RaBr8", "space_group": "R-3", "property": "orbital make-up of the electronic states", "method": {"name": "r²SCAN+rVV10, with Löwdin's projections of the states", "program": "our DFT code", "known_error": "In our tests on 61 crystals, our DFT code and VASP agreed within 0.05 eV on a centre and 1 point on a share nine times in ten, but another choice of orbitals often changes a share by 10 to 60% of itself, and typically moves a centre by 0.1 eV, or by 0.3 for an early metal's d and 0.7 for a metal's p."}, "notes": ["Our DFT code projects the states on free atoms' orbitals, made orthogonal by Löwdin's method, and our own script averages over energy, so counts and shares are approximate.", "A shell's centre is the mean energy of the middle 80% of its filled states, over all its element's atoms, and its marks are the means around their 10% and 90% points. Its count includes its share of the bonds, so a formally empty shell has one too.", "Energies are from the valence-band top, and states are counted down to −17 eV. A shell may have gaps between its marks, so its centre is a mean and needn't be a level. Weight in a distant band can pull a mark far out, and the centre too.", "The shares of the highest filled and the lowest empty state are means over any states that are degenerate with them. Those within 0.3 eV can differ, since a flatter band nearby can outweigh that state.", "The empty d shell of Ra is projected on for the shares, and not for the counts.", "The empty d shell of Cs isn't projected on, so the other atoms' shares take in part of that weight.", "The d shell of Ra is wide enough to take in part of the neighbours' states, so its weight in the filled states can be too high.", "These states are calculated without spin–orbit coupling, which would split Br 4p and Cs 5p.", "The remaining notes are on the crystal's structure and ground state.", "Nearly all the compounds of Ra from which the hull is built are copies of like elements' compounds, so a missing competing phase is likelier than usual.", "The gap of a halide in r²SCAN+rVV10 is typically 25 to 35% too narrow, by our tests.", "With spin–orbit coupling a gap in r²SCAN+rVV10 is usually too narrow, so it needn't be nearer the real one than the gap without."], "caution": "Some of these results are doubtful; see the notes after them.", "structure": {"cell": {"a": 10.534, "c": 21.158}, "sites": [["Cs", "18f", 0.0137, 0.4049, 0.92], ["Ra", "3a", 0, 0, 0], ["Br", "6c", 0, 0, 0.3407], ["Br", "18f", 0.0074, 0.2613, 0.0859]], "relaxed_in": "r²SCAN+rVV10", "starting_structure": "a guess, made by putting other elements into another crystal's structure, with its cell estimated from like compounds, by learned potentials and a fit to DFT's volumes"}, "values": {"filled_shells": {"Cs 5p": {"electrons_per_atom": 6.0, "centre_eV": -6.59, "lower_mark_eV": -6.9, "upper_mark_eV": -6.4}, "Br 4p": {"electrons_per_atom": 5.8, "centre_eV": -0.67, "lower_mark_eV": -1.2, "upper_mark_eV": -0.1}}, "shares_within_0.3_eV_of_the_valence_band_top_percent": {"Br 4p": 97, "the rest": 3}, "shares_within_0.3_eV_of_the_conduction_band_bottom_percent": {"Br 4p": 2, "the rest": 98}, "shares_of_the_highest_filled_state_percent": {"Br 4p": 97, "the rest": 3}, "shares_of_the_lowest_empty_state_percent": {"the rest": 99}}, "ground_state": {"method": "r²SCAN+rVV10", "program": "our DFT code", "energy_above_hull_meV_per_atom": 60, "magnetic_order": "none"}, "notes_on_the_results": {"notes": ["The highest energy at which Cs 5p holds most of the states is −6.37 eV, and the next band begins 4.90 eV above that.", "The rest of the states lies in shells that aren't named, such as most elements' outer s, or in no orbital, as between the atoms. At the conduction-band bottom it is so large that the named shells are a poor description. Most metals' empty p shells aren't projected on, so their neighbours' counts and shares take in part of that weight."]}, "run_times": {"this_property": ["Our DFT code, r²SCAN+rVV10 single point with density of states, 2 runs (15 atoms, 3×3×3 k-mesh, 7×7×7 k-mesh for the density of states): 55 to 75 s each on 16 vCPUs (Intel Xeon).", "Of these, the runs added for the analysis of the shells (methods run: r²SCAN+rVV10) used 20 vCPU-minutes.", "Of these, the runs added for the analysis of the band edges (methods run: r²SCAN+rVV10) used 15 vCPU-minutes.", "A calculation may also rest on runs that weren't added for it."]}}